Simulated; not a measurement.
{"formula": "Ra2Ca2P2O", "space_group": "I4/mmm", "property": "effective masses", "method": {"name": "r²SCAN+rVV10 without spin–orbit coupling or phonons, as the bare bands' conductivity masses, averaged over each edge's carriers at 300 K", "program": "The DFT code and BoltzTraP2 26.3.1", "known_error": "In our tests against HSE06 with spin–orbit coupling, r²SCAN's mean masses were 8% off for the electrons of 12 semiconductors and 13% off for the holes of nine, which were mostly too light."}, "notes": ["A carrier's mass is the harmonic mean over directions.", "The distance to the next band is the least at one k-point, among the states within 0.1 eV of the edge.", "Spin–orbit coupling on its heavy atoms can change the masses markedly.", "Coordinates of k are in the reciprocal axes of the conventional cell.", "The remaining notes are on the crystal's structure and ground state.", "Nearly all the compounds of Ra from which the hull is built are copies of like elements' compounds, so a missing competing phase is likelier than usual."], "caution": "The crystal's structure or ground state is in some doubt; see the notes after the results.", "structure": {"cell": {"a": 4.671, "c": 17.073}, "sites": [["Ra", "4e", 0, 0, 0.1705], ["Ca", "4c", 0, 0.5, 0], ["P", "4e", 0, 0, 0.3799], ["O", "2a", 0, 0, 0]], "relaxed_in": "r²SCAN+rVV10", "starting_structure": "a guess, made by putting other elements into another crystal's structure, with its cell estimated from like compounds, by learned potentials and a fit to DFT's volumes"}, "values": {"electron_mass_mₑ": 0.32, "electron_masses_by_direction_mₑ": {"in the ab plane": 0.23, "along c": 1.3}, "electron_density_of_states_mass_mₑ": 0.38, "effective_density_of_conduction_states_at_300_K_per_cm3": 6e+18, "conduction_bottom_at": "zone-boundary point k = (0, 0, 1)", "distance_to_the_next_conduction_band_eV": 1.26, "hole_mass_mₑ": 0.43, "hole_masses_by_direction_mₑ": {"in the ab plane": 0.32, "along c": 1.6}, "hole_density_of_states_mass_mₑ": 0.87, "effective_density_of_valence_states_at_300_K_per_cm3": 2e+19, "valence_top_at": "zone-boundary point k = (0, 0, 1)", "distance_to_the_next_valence_band_eV": 0.0}, "ground_state": {"method": "r²SCAN+rVV10", "program": "dft", "energy_above_hull_meV_per_atom": 0, "magnetic_order": "none"}, "notes_on_the_results": {"notes": ["Two bands meet at the valence top, to within 5 meV.", "The remaining notes are on the crystal's structure and ground state.", "At its size, the gap in r²SCAN+rVV10 is typically 20 to 40% too narrow, by our tests, and can be under half the real one."]}, "run_times": {"this_property": ["r²SCAN+rVV10 single point with band energies, 2 runs (7 atoms, 147 k-points): 27 s (bands at 48 k-points) and 50 s (bands at 99 k-points) on 4 vCPUs (Intel Xeon).", "r²SCAN+rVV10 single point with band energies, 4 runs (7 atoms, 147 k-points): from 5 s (bands at 158 k-points) to 20 s (bands at 320 k-points) on 16 vCPUs, summing to 60 s.", "BoltzTraP2, band interpolation and Boltzmann transport (7 atoms, 4 bands, 512 irreducible k-points): 19 s on 4 vCPUs (AMD EPYC).", "Together these used 22 vCPU-minutes."]}}